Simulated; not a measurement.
{"series": "Ordered monolayers: R = phenyl; bare Ag(111); 4.63 molecules per nm²", "what_changes": "the head", "about": "These values are gathered from the members' own records, and the series may have further members that aren't given here. A pair of members is compared in the methods that have both. The methods disagree on it if two put it in opposite orders, each by more than any stated margin, and it's otherwise too close to tell if one is within that margin. Signs are counted likewise. A percentage is null where the mean size is within the margin. Agreement between methods doesn't show that they're right.", "quantities": [{"quantity": "the energy of the equation, per molecule, in eV", "methods_and_checks": ["Plane-wave PAW DFT in VASP 6.6.1, at 0 K with no vibrations. rev-vdW-DF2 relaxed the structures, and r²SCAN+rVV10, optB88-vdW and BEEF-vdW are single points on those. These calculations missed our marks against measured monolayers, as their changes of work function are off by 69 to 87%, mostly too negative, and their energies are unchecked. A second, harder search of 55 random layers found a packing over 0.1 eV lower for 3 of them, by up to 0.3 eV (16%). It moved their changes of work function, which depend strongly on the packing, by about 0.14 eV (12%) on average, and by up to 1.6 eV."], "members": [{"member": "R–COOH → RCOO* + ½ H₂", "rev-vdW-DF2": -0.66, "r²SCAN+rVV10": -0.92, "optB88-vdW": -0.92, "BEEF-vdW": -0.41}, {"member": "R–C≡CH → RCC* + ½ H₂", "rev-vdW-DF2": -0.46, "r²SCAN+rVV10": -0.62, "optB88-vdW": -0.57, "BEEF-vdW": -0.05}, {"member": "R–OH → RO* + ½ H₂", "rev-vdW-DF2": -0.2, "r²SCAN+rVV10": -0.38, "optB88-vdW": -0.41, "BEEF-vdW": 0.08}, {"member": "R–PO(OH)₂ → RPO₃* + H₂", "note": "This layer is overcrowded: in rev-vdW-DF2 that of 3.47 per nm², at -0.21 eV a molecule, is lower even per area.", "rev-vdW-DF2": 0.05, "r²SCAN+rVV10": -0.34, "optB88-vdW": -0.28, "BEEF-vdW": 0.5}, {"member": "R–PO(OH)₂ → RPO₃H* + ½ H₂", "rev-vdW-DF2": -1.47, "r²SCAN+rVV10": -1.79, "optB88-vdW": -1.77, "BEEF-vdW": -0.94}, {"member": "R–SH → RS* + ½ H₂", "rev-vdW-DF2": -0.99, "r²SCAN+rVV10": -1.18, "optB88-vdW": -1.13, "BEEF-vdW": -0.52}, {"member": "R–SO₃H → RSO₃* + ½ H₂", "rev-vdW-DF2": -1.2, "r²SCAN+rVV10": -1.53, "optB88-vdW": -1.49, "BEEF-vdW": -0.83}], "agreement": {"margin": 0.1, "all methods": {"on_each_member's_sign": {"agree": 4, "disagree": 1, "too_close_to_tell": 2}, "on_each_pair's_order": {"agree": 20, "disagree": 0, "too_close_to_tell": 1}}, "r²SCAN+rVV10 against rev-vdW-DF2": {"on_each_member's_sign": {"agree": 6, "disagree": 0, "too_close_to_tell": 1}, "on_each_pair's_order": {"agree": 20, "disagree": 0, "too_close_to_tell": 1}, "mean_difference": -0.261, "mean_absolute_difference_as_percent_of_the_mean_size": 36.4, "mean_absolute_difference_in_changes_between_members_as_percent_of_their_mean_size": 15.8}, "optB88-vdW against rev-vdW-DF2": {"on_each_member's_sign": {"agree": 6, "disagree": 0, "too_close_to_tell": 1}, "on_each_pair's_order": {"agree": 21, "disagree": 0}, "mean_difference": -0.234, "mean_absolute_difference_as_percent_of_the_mean_size": 32.6, "mean_absolute_difference_in_changes_between_members_as_percent_of_their_mean_size": 15.0}, "BEEF-vdW against rev-vdW-DF2": {"on_each_member's_sign": {"agree": 4, "disagree": 0, "too_close_to_tell": 3}, "on_each_pair's_order": {"agree": 21, "disagree": 0}, "mean_difference": 0.394, "mean_absolute_difference_as_percent_of_the_mean_size": 54.9, "mean_absolute_difference_in_changes_between_members_as_percent_of_their_mean_size": 18.3}}}, {"quantity": "the change of work function, in eV", "methods_and_checks": ["Plane-wave PAW DFT in VASP 6.6.1, at 0 K with no vibrations. rev-vdW-DF2 relaxed the structures, and r²SCAN+rVV10, optB88-vdW and BEEF-vdW are single points on those. These calculations missed our marks against measured monolayers, as their changes of work function are off by 69 to 87%, mostly too negative, and their energies are unchecked. A second, harder search of 55 random layers found a packing over 0.1 eV lower for 3 of them, by up to 0.3 eV (16%). It moved their changes of work function, which depend strongly on the packing, by about 0.14 eV (12%) on average, and by up to 1.6 eV."], "members": [{"member": "R–COOH → RCOO* + ½ H₂", "rev-vdW-DF2": -0.79, "r²SCAN+rVV10": -0.72, "optB88-vdW": -0.75, "BEEF-vdW": -0.57}, {"member": "R–C≡CH → RCC* + ½ H₂", "rev-vdW-DF2": -1.5, "r²SCAN+rVV10": -1.48, "optB88-vdW": -1.47, "BEEF-vdW": -1.32}, {"member": "R–OH → RO* + ½ H₂", "rev-vdW-DF2": -0.16, "r²SCAN+rVV10": 0.01, "optB88-vdW": -0.12, "BEEF-vdW": 0.08}, {"member": "R–PO(OH)₂ → RPO₃* + H₂", "note": "This layer is overcrowded: in rev-vdW-DF2 that of 3.47 per nm², at -0.21 eV a molecule, is lower even per area.", "rev-vdW-DF2": 0.2, "r²SCAN+rVV10": 0.45, "optB88-vdW": 0.26, "BEEF-vdW": 0.51}, {"member": "R–PO(OH)₂ → RPO₃H* + ½ H₂", "rev-vdW-DF2": -0.82, "r²SCAN+rVV10": -0.74, "optB88-vdW": -0.78, "BEEF-vdW": -0.59}, {"member": "R–SH → RS* + ½ H₂", "rev-vdW-DF2": -0.83, "r²SCAN+rVV10": -0.75, "optB88-vdW": -0.76, "BEEF-vdW": -0.59}, {"member": "R–SO₃H → RSO₃* + ½ H₂", "rev-vdW-DF2": -1.12, "r²SCAN+rVV10": -1.05, "optB88-vdW": -1.09, "BEEF-vdW": -0.88}], "agreement": {"margin": 0.3, "all methods": {"on_each_member's_sign": {"agree": 5, "disagree": 0, "too_close_to_tell": 2}, "on_each_pair's_order": {"agree": 16, "disagree": 0, "too_close_to_tell": 5}}, "r²SCAN+rVV10 against rev-vdW-DF2": {"on_each_member's_sign": {"agree": 5, "disagree": 0, "too_close_to_tell": 2}, "on_each_pair's_order": {"agree": 16, "disagree": 0, "too_close_to_tell": 5}, "mean_difference": 0.106, "mean_absolute_difference_as_percent_of_the_mean_size": 13.7, "mean_absolute_difference_in_changes_between_members_as_percent_of_their_mean_size": 12.7}, "optB88-vdW against rev-vdW-DF2": {"on_each_member's_sign": {"agree": 5, "disagree": 0, "too_close_to_tell": 2}, "on_each_pair's_order": {"agree": 16, "disagree": 0, "too_close_to_tell": 5}, "mean_difference": 0.0443, "mean_absolute_difference_as_percent_of_the_mean_size": 5.7, "mean_absolute_difference_in_changes_between_members_as_percent_of_their_mean_size": 2.5}, "BEEF-vdW against rev-vdW-DF2": {"on_each_member's_sign": {"agree": 5, "disagree": 0, "too_close_to_tell": 2}, "on_each_pair's_order": {"agree": 16, "disagree": 0, "too_close_to_tell": 5}, "mean_difference": 0.237, "mean_absolute_difference_as_percent_of_the_mean_size": 30.6, "mean_absolute_difference_in_changes_between_members_as_percent_of_their_mean_size": 6.2}}}]}